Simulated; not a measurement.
{"series": "Reactions of TaHI4 in the gas: exchange at Ta–I", "what_changes": "the other molecule", "about": "These values are gathered from the members' own records, and the series may have further members that aren't given here. A pair of members is compared in the methods that have both. The methods disagree on it if two put it in opposite orders, each by more than any stated margin, and it's otherwise too close to tell if one is within that margin. Signs are counted likewise. A percentage is null where the mean size is within the margin. Agreement between methods doesn't show that they're right.", "quantities": [{"quantity": "the reaction's enthalpy at 298 K, in kJ/mol", "methods_and_checks": ["Single points in def2-TZVPD in PySCF, on ωB97X-D3(BJ) structures (or in a few cases ωB97X-V's) that the learned potential OrbMol-v2 proposed, with harmonic thermal terms. Each is one reaction of free molecules in the gas, which was listed by rule, and the pair may react faster in another way. Against measurements on small molecules, ωB97M-V missed three of our five marks. Its reaction enthalpies are off by 7 kJ/mol on average (8%) in 27 cases with no transition metal, which passed, and by 20 (24%) in 14 with one, which missed. Its 16 rates of abstraction are off threefold on average, which passed. Its 12 other rates are off twentyfold, and their changes between like cases by 106%, which missed. The worst are its only two of transition metals: Ti(NMe2)4 with NH3 is ten million times too slow, for no known reason, and Fe(CO)4 with H2, which changes spin, 20,000 times too fast. Its 20 activation energies are off by 7 kJ/mol (42%), which missed. In that order CCSD(T), which lacks that Ti case, is off by 6%, 16%, elevenfold, eightfold and 21%. Four more cases have no calculated rate. Nearly all the rates are of silanes and germanes, and none is of Mo, W, Ru, Rh or Ir, nor of an exchange between centres, a silylation, an addition to an oxo or a transfer of O."], "members": [{"member": "TaHI4 + AlH3 → TaH2I3 + AlH2I", "note": "Its own record has doubts.", "ωB97M-V": -22.9, "PW6B95-D3(BJ)": -11.0, "PBE0-D3(BJ)": -15.6, "r²SCAN-D4": -19.1}, {"member": "TaHI4 + BH3 → TaH2I3 + BH2I", "note": "Its own record has doubts.", "ωB97M-V": 55.2, "PW6B95-D3(BJ)": 64.8, "PBE0-D3(BJ)": 59.4, "r²SCAN-D4": 56.5}, {"member": "TaHI4 + H2 → TaH2I3 + HI", "ωB97M-V": 113.1, "PW6B95-D3(BJ)": 130.0, "PBE0-D3(BJ)": 124.9, "r²SCAN-D4": 126.2}, {"member": "TaHI4 + SiH4 → TaH2I3 + SiH3I", "ωB97M-V": 52.2, "PW6B95-D3(BJ)": 65.2, "PBE0-D3(BJ)": 59.5, "r²SCAN-D4": 59.3}], "agreement": {"margin": 4.0, "all methods": {"on_each_member's_sign": {"agree": 4, "disagree": 0}, "on_each_pair's_order": {"agree": 5, "disagree": 0, "too_close_to_tell": 1}}, "PW6B95-D3(BJ) against ωB97M-V": {"on_each_member's_sign": {"agree": 4, "disagree": 0}, "on_each_pair's_order": {"agree": 5, "disagree": 0, "too_close_to_tell": 1}, "mean_difference": 12.8, "mean_absolute_difference_as_percent_of_the_mean_size": 21.1, "mean_absolute_difference_in_changes_between_members_as_percent_of_their_mean_size": 5.6}, "PBE0-D3(BJ) against ωB97M-V": {"on_each_member's_sign": {"agree": 4, "disagree": 0}, "on_each_pair's_order": {"agree": 5, "disagree": 0, "too_close_to_tell": 1}, "mean_difference": 7.65, "mean_absolute_difference_as_percent_of_the_mean_size": 12.6, "mean_absolute_difference_in_changes_between_members_as_percent_of_their_mean_size": 5.5}, "r²SCAN-D4 against ωB97M-V": {"on_each_member's_sign": {"agree": 4, "disagree": 0}, "on_each_pair's_order": {"agree": 5, "disagree": 0, "too_close_to_tell": 1}, "mean_difference": 6.32, "mean_absolute_difference_as_percent_of_the_mean_size": 10.4, "mean_absolute_difference_in_changes_between_members_as_percent_of_their_mean_size": 9.4}}}, {"quantity": "the enthalpy of the fastest path's highest saddle over the free reactants at 298 K, in kJ/mol", "methods_and_checks": ["Single points in def2-TZVPD in PySCF, on ωB97X-D3(BJ) structures (or in a few cases ωB97X-V's) that the learned potential OrbMol-v2 proposed, with harmonic thermal terms. Each is one reaction of free molecules in the gas, which was listed by rule, and the pair may react faster in another way. Against measurements on small molecules, ωB97M-V missed three of our five marks. Its reaction enthalpies are off by 7 kJ/mol on average (8%) in 27 cases with no transition metal, which passed, and by 20 (24%) in 14 with one, which missed. Its 16 rates of abstraction are off threefold on average, which passed. Its 12 other rates are off twentyfold, and their changes between like cases by 106%, which missed. The worst are its only two of transition metals: Ti(NMe2)4 with NH3 is ten million times too slow, for no known reason, and Fe(CO)4 with H2, which changes spin, 20,000 times too fast. Its 20 activation energies are off by 7 kJ/mol (42%), which missed. In that order CCSD(T), which lacks that Ti case, is off by 6%, 16%, elevenfold, eightfold and 21%. Four more cases have no calculated rate. Nearly all the rates are of silanes and germanes, and none is of Mo, W, Ru, Rh or Ir, nor of an exchange between centres, a silylation, an addition to an oxo or a transfer of O."], "members": [{"member": "TaHI4 + AlH3 → TaH2I3 + AlH2I", "note": "Its own record has doubts.", "ωB97M-V": -90.2, "PW6B95-D3(BJ)": -95.7, "PBE0-D3(BJ)": -94.2, "r²SCAN-D4": -78.9}, {"member": "TaHI4 + H2 → TaH2I3 + HI", "ωB97M-V": 117.5, "PW6B95-D3(BJ)": 125.8, "PBE0-D3(BJ)": 120.7, "r²SCAN-D4": 130.5}, {"member": "TaHI4 + SiH4 → TaH2I3 + SiH3I", "ωB97M-V": 77.6, "PW6B95-D3(BJ)": 71.1, "PBE0-D3(BJ)": 68.7, "r²SCAN-D4": 83.1}], "agreement": {"margin": 4.0, "all methods": {"on_each_member's_sign": {"agree": 3, "disagree": 0}, "on_each_pair's_order": {"agree": 3, "disagree": 0}}, "PW6B95-D3(BJ) against ωB97M-V": {"on_each_member's_sign": {"agree": 3, "disagree": 0}, "on_each_pair's_order": {"agree": 3, "disagree": 0}, "mean_difference": -1.23, "mean_absolute_difference_as_percent_of_the_mean_size": 7.1, "mean_absolute_difference_in_changes_between_members_as_percent_of_their_mean_size": 7.1}, "PBE0-D3(BJ) against ωB97M-V": {"on_each_member's_sign": {"agree": 3, "disagree": 0}, "on_each_pair's_order": {"agree": 3, "disagree": 0}, "mean_difference": -3.23, "mean_absolute_difference_as_percent_of_the_mean_size": 5.6, "mean_absolute_difference_in_changes_between_members_as_percent_of_their_mean_size": 5.8}, "r²SCAN-D4 against ωB97M-V": {"on_each_member's_sign": {"agree": 3, "disagree": 0}, "on_each_pair's_order": {"agree": 3, "disagree": 0}, "mean_difference": 9.93, "mean_absolute_difference_as_percent_of_the_mean_size": 10.4, "mean_absolute_difference_in_changes_between_members_as_percent_of_their_mean_size": 3.6}}}]}